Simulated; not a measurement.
{"series": "Single impacts of Ar at 35 eV on bare faces of the class: layered, along the normal, aimed at a point 0.1 Å from the highest atom", "what_changes": "the material or face, and with it the cell", "about": "These values are gathered from the members' own records, and the series may have further members that aren't given here. A pair of members is compared in the methods that have both. The methods disagree on it if two put it in opposite orders, each by more than any stated margin, and it's otherwise too close to tell if one is within that margin. Signs are counted likewise. A percentage is null where the mean size is within the margin. Agreement between methods doesn't show that they're right.", "quantities": [{"quantity": "the share of its energy that the projectile takes away, in %", "methods_and_checks": ["Each value is from one trajectory of a neutral atom into a slab at rest, by Born–Oppenheimer dynamics in VASP in the functional that is named. It hasn't been checked against measurements. The periodic cells are small, which can change what leaves and the damage. Such cells were tested against much larger ones with Ar, on a learned potential. Where either cell lost an atom off its top, both lost as many in about 70%. The counts of broken bonds differed by 28% of their mean. Bonds are judged by distance."], "members": [{"member": "a monolayer of MoS₂", "note": "In r²SCAN: The Ar is reflected, and keeps 0.42 eV (1.2% of its energy). Knocked out through the back: S. Once relaxed, atoms of the slab that have moved by over 1 Å: 1 S (it began level with the host's top), of which 1 took a like atom's place. The furthest move is 3.18 Å. Bonds between its remaining atoms that are broken: none. New ones: none. Its own record lists a doubt.", "r²SCAN": 1.2}, {"member": "a monolayer of WSe₂", "note": "In r²SCAN: The Ar is reflected, and keeps 4.65 eV (13.3% of its energy). Knocked out through the back: Se. Once relaxed, the slab's remaining atoms are within 0.2 Å of their places, and no bond between them is broken or new. Its own record lists a doubt.", "r²SCAN": 13.3}, {"member": "a monolayer of WS₂", "note": "In r²SCAN: The Ar is reflected, and keeps 0.68 eV (1.9% of its energy). Knocked out through the back: S and S. Once relaxed, atoms of the slab that have moved by over 1 Å: none. The furthest move is 0.16 Å. Bonds between its remaining atoms that are broken: none. New ones: 3 W–W (2.83 to 2.84 Å). Its own record lists a doubt.", "r²SCAN": 1.9}]}, {"quantity": "the projectile's greatest depth beneath the host's highest atom, in Å", "methods_and_checks": ["Each value is from one trajectory of a neutral atom into a slab at rest, by Born–Oppenheimer dynamics in VASP in the functional that is named. It hasn't been checked against measurements."], "members": [{"member": "a monolayer of MoS₂", "note": "Its own record lists a doubt.", "r²SCAN": -0.74}, {"member": "a monolayer of WSe₂", "note": "Its own record lists a doubt.", "r²SCAN": -1.25}, {"member": "a monolayer of WS₂", "note": "Its own record lists a doubt.", "r²SCAN": -0.8}]}, {"quantity": "the greatest kinetic energy of any of the slab's atoms, in eV", "methods_and_checks": ["Each value is from one trajectory of a neutral atom into a slab at rest, by Born–Oppenheimer dynamics in VASP in the functional that is named. It hasn't been checked against measurements."], "members": [{"member": "a monolayer of MoS₂", "note": "Its own record lists a doubt.", "r²SCAN": 19.23}, {"member": "a monolayer of WSe₂", "note": "Its own record lists a doubt.", "r²SCAN": 22.75}, {"member": "a monolayer of WS₂", "note": "Its own record lists a doubt.", "r²SCAN": 18.35}]}, {"quantity": "the potential energy at the step with the greatest force on the projectile, in eV", "methods_and_checks": ["Single points in VASP on structures from one r²SCAN trajectory for each member, counted from the slab at rest and the projectile far away. All the methods share those structures, and what an impact leaves is partly chance, so their agreement doesn't make a jump between members a trend. No such energy has been checked against a measurement."], "members": [{"member": "a monolayer of MoS₂", "note": "Its own record lists a doubt.", "r²SCAN": 16.91, "r²SCAN+rVV10": 16.73, "PBEsol": 16.15, "RPBE": 17.39}, {"member": "a monolayer of WSe₂", "note": "Its own record lists a doubt.", "r²SCAN": 23.59, "r²SCAN+rVV10": 23.42, "PBEsol": 22.8, "RPBE": 24.06}, {"member": "a monolayer of WS₂", "note": "Its own record lists a doubt.", "r²SCAN": 17.11, "r²SCAN+rVV10": 16.93, "PBEsol": 16.31, "RPBE": 17.59}], "agreement": {"margin": 0.2, "all methods": {"on_each_member's_sign": {"agree": 3, "disagree": 0}, "on_each_pair's_order": {"agree": 2, "disagree": 0, "too_close_to_tell": 1}}, "r²SCAN+rVV10 against r²SCAN": {"on_each_member's_sign": {"agree": 3, "disagree": 0}, "on_each_pair's_order": {"agree": 2, "disagree": 0, "too_close_to_tell": 1}, "mean_difference": -0.177, "mean_absolute_difference_as_percent_of_the_mean_size": 0.9, "mean_absolute_difference_in_changes_between_members_as_percent_of_their_mean_size": 0.1}, "PBEsol against r²SCAN": {"on_each_member's_sign": {"agree": 3, "disagree": 0}, "on_each_pair's_order": {"agree": 2, "disagree": 0, "too_close_to_tell": 1}, "mean_difference": -0.783, "mean_absolute_difference_as_percent_of_the_mean_size": 4.1, "mean_absolute_difference_in_changes_between_members_as_percent_of_their_mean_size": 0.6}, "RPBE against r²SCAN": {"on_each_member's_sign": {"agree": 3, "disagree": 0}, "on_each_pair's_order": {"agree": 2, "disagree": 0, "too_close_to_tell": 1}, "mean_difference": 0.477, "mean_absolute_difference_as_percent_of_the_mean_size": 2.5, "mean_absolute_difference_in_changes_between_members_as_percent_of_their_mean_size": 0.1}}}, {"quantity": "the lasting energy of the relaxed slab and of all that left it, in eV", "methods_and_checks": ["Single points in VASP on structures from one r²SCAN trajectory for each member, counted from the slab at rest and the projectile far away. All the methods share those structures, and what an impact leaves is partly chance, so their agreement doesn't make a jump between members a trend. No such energy has been checked against a measurement. The periodic cells are small, which can change what leaves and the damage. Such cells were tested against much larger ones with Ar, on a learned potential. Where either cell lost an atom off its top, both lost as many in about 70%. The counts of broken bonds differed by 28% of their mean. Bonds are judged by distance."], "members": [{"member": "a monolayer of MoS₂", "note": "One k-point couples the damage to its periodic images, so each method's value includes +0.01 eV, by which a shifted 2×2 mesh changes r²SCAN's on the same structures. Its own record lists a doubt.", "r²SCAN": 5.81, "r²SCAN+rVV10": 6.04, "PBEsol": 6.39, "RPBE": 5.08}, {"member": "a monolayer of WSe₂", "note": "One k-point couples the damage to its periodic images, so each method's value includes -0.01 eV, by which a shifted 2×2 mesh changes r²SCAN's on the same structures. Its own record lists a doubt.", "r²SCAN": 5.33, "r²SCAN+rVV10": 5.59, "PBEsol": 5.95, "RPBE": 4.52}, {"member": "a monolayer of WS₂", "note": "One k-point couples the damage to its periodic images, so each method's value includes +0.02 eV, by which a shifted 2×2 mesh changes r²SCAN's on the same structures. Its own record lists a doubt.", "r²SCAN": 11.69, "r²SCAN+rVV10": 12.15, "PBEsol": 12.84, "RPBE": 10.21}], "agreement": {"margin": 0.3, "all methods": {"on_each_member's_sign": {"agree": 3, "disagree": 0}, "on_each_pair's_order": {"agree": 3, "disagree": 0}}, "r²SCAN+rVV10 against r²SCAN": {"on_each_member's_sign": {"agree": 3, "disagree": 0}, "on_each_pair's_order": {"agree": 3, "disagree": 0}, "mean_difference": 0.317, "mean_absolute_difference_as_percent_of_the_mean_size": 4.2, "mean_absolute_difference_in_changes_between_members_as_percent_of_their_mean_size": 3.6}, "PBEsol against r²SCAN": {"on_each_member's_sign": {"agree": 3, "disagree": 0}, "on_each_pair's_order": {"agree": 3, "disagree": 0}, "mean_difference": 0.783, "mean_absolute_difference_as_percent_of_the_mean_size": 10.3, "mean_absolute_difference_in_changes_between_members_as_percent_of_their_mean_size": 9.0}, "RPBE against r²SCAN": {"on_each_member's_sign": {"agree": 3, "disagree": 0}, "on_each_pair's_order": {"agree": 3, "disagree": 0}, "mean_difference": -1.01, "mean_absolute_difference_as_percent_of_the_mean_size": 13.2, "mean_absolute_difference_in_changes_between_members_as_percent_of_their_mean_size": 11.8}}}]}